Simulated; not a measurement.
{"title": "Diffusion of Ru through ordered Ta₄N₃, as an interstitial", "series": ["Guests in ordered Ta₄N₃, between the sites", "Ru in conducting nitrides, between the sites"], "method": "Plane-wave PAW DFT in our DFT code, in a neutral periodic cell of the ideal crystal, of fixed size, at 0 K, with no zero-point energy or spin–orbit coupling. The learned potentials PET-MAD-S 1.6 and PET-OMat-S 1.0 proposed starting structures, and give none of the values. r²SCAN relaxed them with quicker settings: a 2×2×2 k-mesh, a smearing of 0.2 eV, coarser grids, larger cores for a host's late metals, and plane waves that fade out around 390 eV. r²SCAN's energies are single points at those structures, on a 6×6×6 mesh (interpolated from a coarser one) with that cutoff at 510 eV and a search for lower electronic and magnetic states, and are extrapolated from a smearing of 0.1 eV to none. PBEsol, RPBE and optB86b-vdW gave single points on the coarse mesh, with spin only where r²SCAN has moments and with those structures stretched to each one's own lattice, and take r²SCAN's correction for the mesh. HSE06 did likewise at r²SCAN's lattice, for r²SCAN's lowest form and highest saddle alone, though a hybrid on so coarse a mesh is unreliable in a conductor. Tantalum has 13 valence electrons.", "search": "As the barrier was high, each potential first led a narrow search of its own. Since a low form had been set aside, a wider search let a displaced atom go about 6.1 Å from the guest, in place of 4.7. That one isn't kept. In the one that is, the potential found 10 forms and tried 70 paths between them. Over all the searches, r²SCAN made 105 relaxations, screened the saddles that could matter by single points, and made 71 climbing-image elastic bands, from bent starts. No saddle's vibrations were calculated. The search lets the guest push out a host atom that stays near, but adds no other defect to the ideal crystal. This is diffusion through the perfect lattice, while in a real film grain boundaries are often much faster.", "definitions": "The migration barrier is the highest saddle of the lowest path found on which the guest can travel without end, over the defect's lowest form. The highest saddle over the guest's own element is the solution energy plus the barrier. The guest comes from hexagonal close-packed Ru. A relaxation volume is by how much the defect would swell the crystal at a fixed shape (which the bulk modulus also assumes), and directions are on the conventional cell's three axes.", "known_errors": "Interstitials' barriers in compounds haven't been checked against measurements. In tests, a final mesh 1.6 times as dense moved 9 barriers by 0.01 eV on average (0.4% of their size, and 0.03 eV at most), and 21 vacancies' formation energies by 0.03 eV on average (1.4% of their size, and 0.13 eV at most). Cells of twice the size moved 14 barriers by 0.09 eV on average (3.0% of their size, and 0.39 eV at most), and 12 vacancies' formation energies by 0.07 eV on average (2.3% of their size, and 0.29 eV at most). VASP in our DFT code's place moved 7 barriers by 0.01 eV on average (0.3% of their size, and 0.02 eV at most), and 4 vacancies' formation energies by 0.01 eV on average (0.3% of their size, and 0.02 eV at most). The search can miss a lower path or form. Of 53 routes that a test searched again, twice as hard and with other potentials, 4 ended with a saddle or a resting form over 0.1 eV lower, and 2 with one that much higher, by up to 23% of the barrier. ", "host": {"name": "ordered Ta₄N₃", "structure": "Nb₄N₃ type, which is rock salt with ordered vacancies on a quarter of the nitrogen sites", "space_group": "I4/mmm (139)", "r²SCAN lattice constants, Å": [4.381, 4.381, 8.578], "r²SCAN bulk modulus, GPa": 324, "supercell": "112 sites, at least 12.26 Å from their images", "formation energy, eV per atom": {"r²SCAN": -1.06, "PBEsol": -1.1, "RPBE": -0.75, "optB86b-vdW": -1.09}, "r²SCAN mean Bader charges, e": {"Ta": 1.41, "N": -1.89}}, "values": {"migration barrier, eV": {"r²SCAN": 2.91, "PBEsol": 3.06, "RPBE": 2.62, "optB86b-vdW": 2.95, "HSE06": 3.1}, "solution energy, eV": {"r²SCAN": 6.05, "PBEsol": 5.93, "RPBE": 5.71, "optB86b-vdW": 5.75}, "highest saddle over the guest's own element, eV": {"r²SCAN": 8.96, "PBEsol": 8.99, "RPBE": 8.33, "optB86b-vdW": 8.7}, "directions": "That barrier is for travel within the (0 0 1) plane or any equivalent.", "migration barrier in all three dimensions, eV": {"r²SCAN": 3.24, "PBEsol": 3.75, "RPBE": 3.16, "optB86b-vdW": 3.62}, "agreement": "r²SCAN, PBEsol, RPBE and optB86b-vdW put the migration barrier from 2.62 to 3.06 eV, a spread of 15% of r²SCAN's value."}, "rates": {"about": "Each is log₁₀ of a rate in s⁻¹, as ν exp(−E/kT) with that functional's energy. ν is 16 THz, the frequency in a sine-shaped well of the limiting hop's r²SCAN height, length and mass. That leaves out the entropy and the number of equivalent hops, which can add two or more decades, and an error of 0.1 eV is 0.75 decades at 400 °C.", "one interstitial's passages over the highest saddle": {"100 °C": {"r²SCAN": -26.1, "PBEsol": -28.1, "RPBE": -22.2, "optB86b-vdW": -26.6}, "400 °C": {"r²SCAN": -8.6, "PBEsol": -9.7, "RPBE": -6.4, "optB86b-vdW": -8.9}, "800 °C": {"r²SCAN": -0.5, "PBEsol": -1.2, "RPBE": 0.9, "optB86b-vdW": -0.6}}}, "the lowest form, in r²SCAN": {"form": "The guest lies off the sites, 1.99 Å from the nearest.", "guest's nearest atoms' distances, Å": {"Ta": [2.3, 2.3, 2.44, 2.44, 2.44, 2.44]}, "guest's Bader charge, e": -1.42, "guest's Bader volume, Å³": 16.5, "guest's moment, μB": 0.0, "relaxation volume, Å³": 16.7, "atoms around the guest (x y z from it, Å)": "Ta 0.00 0.00 2.30; Ta 0.00 0.00 -2.30; Ta 2.44 0.00 0.00; Ta -2.44 0.00 0.00; Ta 0.00 -2.44 0.00; Ta 0.00 2.44 0.00; N 2.22 0.00 -2.15; N -2.22 0.00 -2.15; N 0.00 -2.22 -2.15; N 0.00 2.22 -2.15; N 0.00 2.22 2.15; N 0.00 -2.22 2.15; N -2.22 0.00 2.16; N 2.22 0.00 2.16; N 2.21 -2.21 0.00; N -2.21 -2.21 0.00; N 2.21 2.21 0.00; N -2.21 2.21 0.00"}, "the highest saddle, in r²SCAN": {"on a hop in which": "an atom of N moves 1.79 Å", "that atom's nearest atoms' distances, Å": {"Ta": [1.96, 1.96, 2.03, 2.22], "N": [2.46, 2.48]}, "guest's nearest atoms' distances, Å": {"Ta": [2.32, 2.36, 2.42, 2.52, 2.54, 2.59], "N": [2.86, 2.94]}, "guest's Bader charge, e": -1.41, "guest's Bader volume, Å³": 17.3, "guest's moment, μB": 0.0, "relaxation volume, Å³": 22.5, "atoms around the guest (x y z from it, Å)": "Ta 0.43 0.22 -2.27; Ta 0.15 -2.32 0.40; Ta -2.38 0.31 0.33; Ta 0.05 0.25 2.50; Ta 2.49 0.29 0.40; Ta 0.10 2.57 0.33; N -2.16 0.31 -1.85; N -2.15 -1.96 0.42; N 0.10 2.39 -1.84; N 2.47 0.33 -1.76; N 2.33 -1.97 0.45; N 0.11 -1.96 2.49; Ta -1.89 -1.85 -1.80; N -2.12 2.45 0.33; N -2.14 0.26 2.46; N 2.29 2.44 0.34; N 2.26 0.26 2.49; N 0.10 2.43 2.46"}, "path": {"about": "Energies here are r²SCAN's with the quicker settings, over form A, which is the lowest with the final ones. These hops can be repeated without end, and each round advances the guest by 4.38 Å along [0 1 0] on average.", "forms": {"A": {"energy, eV": 0.0, "form": "The guest lies off the sites, 1.99 Å from the nearest."}, "B": {"energy, eV": 2.63, "form": "The guest lies off the sites, 1.79 Å from the nearest. Empty or shared site: N (2.8 Å from the guest). An atom of N (3.3 Å from the guest) lies off the sites, 1.89 Å from an atom of Ta."}, "C": {"energy, eV": 0.59, "form": "The guest lies off the sites, 1.76 Å from the nearest. Empty or shared site: N (2.5 Å from the guest). An atom of N (4.7 Å from the guest) lies off the sites, 2.16 Å from an atom of Ta."}, "D": {"energy, eV": 1.2, "form": "The guest is on a site of N, 0.05 Å from its centre. An atom of N (3.1 Å from the guest) lies off the sites, 2.13 Å from an atom of Ta."}}, "hops": [{"from": "A", "to": "B", "in which": "an atom of N moves 1.76 Å", "top, eV": 3.0}, {"from": "B", "to": "C", "in which": "an atom of N moves 1.79 Å", "top, eV": 3.06}, {"from": "C", "to": "D", "in which": "the guest moves 2.48 Å", "top, eV": 1.95}, {"from": "D", "to": "C", "in which": "the guest moves 2.48 Å", "top, eV": 1.95}, {"from": "C", "to": "B", "in which": "an atom of N moves 1.79 Å", "top, eV": 3.06}, {"from": "B", "to": "A", "in which": "an atom of N moves 1.76 Å", "top, eV": 3.0}]}, "notes_on_the_results": {"doubts": ["In r²SCAN this ideal crystal would gain by forming vacancies at any chemical potentials, so a real one probably differs from it, and nothing is given for an equilibrium."]}, "run_times": ["r²SCAN relaxation of the perfect supercell, in our DFT code (112 atoms): 73 s on 16 vCPUs (AMD EPYC).", "r²SCAN single points at the full cutoff, on the fine mesh with a search for lower electronic states, and on the coarse mesh, in our DFT code, 4 runs (112 to 113 atoms): 1,028 to 3,109 s each on 16 vCPUs (AMD EPYC, Intel Xeon).", "single points in PBEsol, RPBE, optB86b-vdW, in our DFT code, 2 runs (112 to 113 atoms): 108 to 594 s each on 8 vCPUs (AMD EPYC).", "relaxations of a reference crystal or molecule in each functional, in our DFT code, 8 runs (1 to 7 atoms): 5 to 128 s each on 8 vCPUs (AMD EPYC).", "a search for forms and paths with the learned potential PET-MAD-S 1.6, which only proposes structures, 2 runs (113 atoms): 4,372 to 4,919 s each on 8 vCPUs (AMD EPYC).", "a stretch of the search for the lowest path, which is many r²SCAN relaxations and elastic bands, in our DFT code, 20 runs (113 atoms): 995 to 3,922 s each on 16 vCPUs (AMD EPYC, Intel Xeon, Intel Xeon Platinum 8259CL).", "a search for forms and paths with the learned potential PET-OMat-S 1.0, which only proposes structures (113 atoms): 1,485 s on 8 vCPUs (AMD EPYC).", "r²SCAN single points at the full cutoff, on the fine mesh with a search for lower electronic states, and on the coarse mesh, in our DFT code (113 atoms): 1,340 s on 32 vCPUs (AMD EPYC 9755).", "single points in HSE06, in our DFT code (113 atoms): 54 s on one H100."]}